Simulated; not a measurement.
{"formula": "Li4MgGe2S7", "space_group": "Cc", "property": "Bader charges", "method": {"name": "r²SCAN, with Bader's analysis of the density", "program": "our DFT code", "known_error": "In our tests on over 100 crystals, our DFT code's and VASP's mean charges of an element differed by 0.01 e in the median, and by about 0.3 e at most, in perchlorates, where our DFT code's match a calculation with all the electrons."}, "notes": ["Sites are numbered by element in the order of the structure's list, and are given only where an element's atoms differ by 0.05 e or more.", "A Bader charge is not an oxidation state: in a salt it's usually smaller, and in an alloy it also counts how the atoms share the space.", "Our own script averages the atoms' charges, and gives any maximum of the density on a bond between two like atoms of a non-metal or metalloid to those atoms.", "The remaining notes are on the crystal's structure and ground state.", "The gap in r²SCAN is typically 20 to 30% too narrow, by our tests."], "values": {"mean_charges_e": {"Li": 0.89, "Mg": 1.68, "Ge": 1.47, "S": -1.17}, "charges_of_unlike_sites_e": {"S1": -0.96, "S2": -1.16, "S3": -1.22, "S4": -1.23, "S5": -1.22, "S6": -1.22, "S7": -1.15}, "mean_basin_volumes_Å3": {"Li": 3.7, "Mg": 6.5, "Ge": 12.9, "S": 34.5}}, "structure": {"cell": {"a": 16.782, "b": 6.806, "c": 10.123, "beta": 93.76}, "sites": [["Li", "4a", 0, 0.1635, 0], ["Li", "4a", 0.0659, 0.3153, 0.3617], ["Li", "4a", 0.2109, 0.3316, 0.0769], ["Li", "4a", 0.3545, 0.3285, 0.7753], ["Mg", "4a", 0.2815, 0.1378, 0.4216], ["Ge", "4a", 0.1402, 0.1622, 0.703], ["Ge", "4a", 0.4273, 0.1763, 0.1341], ["S", "4a", 0.036, 0.3317, 0.786], ["S", "4a", 0.107, 0.1436, 0.1698], ["S", "4a", 0.1762, 0.3264, 0.5274], ["S", "4a", 0.2363, 0.1948, 0.8629], ["S", "4a", 0.3288, 0.3228, 0.2313], ["S", "4a", 0.3961, 0.1332, 0.5888], ["S", "4a", 0.4551, 0.3344, 0.9571]], "relaxed_in": "r²SCAN", "starting_structure": "a guess, made by putting other elements into another crystal's structure, and relaxing or resizing it with learned potentials"}, "ground_state": {"method": "r²SCAN", "program": "our DFT code", "energy_above_hull_meV_per_atom": 0, "magnetic_order": "none"}, "run_times": {"this_property": ["Our DFT code, r²SCAN single point with Bader charges (28 atoms, 72 k-points): 21 s on 16 vCPUs (Intel Xeon)."]}}